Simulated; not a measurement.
{"film": "amorphous Ga–Zn oxide (Ga:Zn = 1:2)", "defect": "an oxygen vacancy", "series": "Oxygen vacancies in amorphous Ga–Zn oxide (Ga:Zn = 1:2), from site to site", "method": "Plane-wave PAW DFT in our DFT code, at the one k-point (¼, ¼, ¼) and at the film's own fixed lattice. r²SCAN found the structures, with the middle of a smooth cutoff at 330 eV in the searches and then at 540 eV. HSE06, DD-PBE0 and HISS are single points at those structures, at 510 eV. DD-PBE0 has 1/ε∞ = 0.302 of exact exchange, by the film's calculated ε∞, and HISS is a double range-separated hybrid. An even number of electrons was relaxed without spin, and then tested for a lower magnetic state in r²SCAN, but in the hybrids only at saddles with a narrow gap. \"HSE06, relaxed\" is no single point, but has each structure converged again in HSE06. At each charge DFT relaxed starting structures about the site, and for a full shell that stayed there a learned potential proposed more. The lowest form at the site was taken, which needn't be the lowest in the cell. Where hops were searched, it then settled, step by step, into any lower minimum that it reaches with its electrons kept, either over less than 0.2 eV or, if that minimum is no hop away, by a way no higher than its lowest hop. Values are for the settled form unless they say otherwise. A vacancy lies at that O site of the perfect film which is left over when all O are matched to those by the least movement, so it can move while trapped electrons stay on some of the same metals. An ionised one often settles at another site, and its main level then includes that move. Annealing, which wasn't done, would let an ionised one find lower sites and the glass close up further about it, and so raise its levels. A hop moves an O or H by over 1.5 Å to another site, or changes what an H is bonded to. It keeps any trapped electrons at every minimum and saddle on its way, and in r²SCAN has a barrier back of at least 0.15 eV. Its barrier is r²SCAN's highest saddle over the start, with no zero-point energy or correction for images. Where it has several, those within 0.1 eV of that one were tested too, and some lower ones, as where its prefactor is large. Its rate adds the waiting time over any of them that lengthens the wait by a quarter or more in some method. An untested one may still be the slowest. A rate is along that one way, and counts no time in any minimum but the start. A hop's end may fall further. A single hop may be undone, so these aren't the activation energies of diffusion. Climbing-image nudged elastic bands (NEBs) ran towards the likeliest neighbouring minima. A saddle was sought at each hump, and any that converged was relaxed down both sides, until saddles, or NEBs with no hump, joined the two ends, or a few rounds had run. The lowest hops found are given, with each sort of end in turn. Rates are from harmonic transition-state theory with quantum modes and no thermal expansion, times Skodje and Truhlar's tunnelling factor for a parabolic barrier. A prefactor is one saddle's rate divided by exp(−barrier/kT), so it includes the zero-point energy, which the barrier leaves out. Every method's rate has r²SCAN's prefactor, in which any other mode within 15 cm⁻¹ of zero counts as 15. The modes are the whole cell's, at the lower cutoff. Structures and charges are r²SCAN's. In, Ga and Zn count as bonded to O within 2.65, 2.35 and 2.5 Å, and to H within 2.45, 2.2 and 2.25. A bond to O is broken or made if it passes that by 0.15 Å on both sides. Coordinates are in Å from the O, the vacant site, the H or the middle of two H.", "film's_making": "The film is modelled by 7 cubic, periodic and stoichiometric cells of 156 atoms, with no surface and no hydrogen of their own. A learned potential cooled each from a melt, at 30 K/ps from 1,900 to 700 K, at no pressure. Most compositions were cooled more slowly, but those like this one then tend to crystallise. 1 more of this film's cells was dropped for beginning to crystallise. r²SCAN relaxed the cells to zero pressure, though a cube keeps a shear stress of about 1 GPa, and aged them: it put a vacancy (neutral, and +2) or a proton at each O, or a hydride beside each metal atom, relaxed, undid that and relaxed again, and kept any form that was over 0.04 eV lower with no O–O or metal–metal bond. A wider search can still find lower ones. A sputtered or ALD film isn't made so, and its structure may differ.", "known_errors": "At 34 sites r²SCAN's search was repeated with twice the effort and another seed. Of their 50 lowest barriers, 37 stayed within 0.05 eV. The rest moved by a median of 24%, and three several-fold, mostly as the defect began in another form. At the full cutoff and with opposite finite differences, 12 hops' r²SCAN prefactors moved by 0.08 of a decade (root mean square; 20%), but the harmonic approximation itself wasn't tested. Converged again in cells eight times as large, in r²SCAN at the lower cutoff, 61 barriers moved by 0.10 eV (root mean square; 12% of their mean), and most where the defect rearranges the film widely. Nine more had saddles whose filled level lay over r²SCAN's conduction edge or within 0.3 eV of it, and at least four of those ionised. Even with their electrons kept at the defect, the nine fell by 25% on average (17% in HSE06 at those structures), and two by over 75%. At the same structures, 31 r²SCAN barriers differed in VASP by 0.05 eV (root mean square; 6%). Against the RPA at the same structures, 36 barriers of defects with H were on average 12% lower in r²SCAN, and 7 to 8% in HSE06 and DD-PBE0, while HISS's scattered by 12%. For 24 of bare vacancies, the root mean square difference was 5% in HSE06 and DD-PBE0, 10% in r²SCAN and 14% in HISS. ", "lab_check": "We found no measured barrier or rate that is known to be this defect's, so these values are unchecked. Models of films' anneals and transistors' drift that were built on like calculations have missed their tests against measurements.", "cell": {"atoms": "Ga24 Zn48 O84", "side_Å": 12.61, "film's_density_g/cm³": 5.14}, "site": "cell 3, site 128 (GaZn3), an O that was chosen at random, apart from its cell's others", "charges": [{"charge": "+2", "start": {"vacant_O_site_in_the_perfect_film": {"its_metals_(and_how_many_O_each_has)": "Ga at 1.82 Å (4 O), Zn at 1.99 Å (4 O), Zn at 2.08 Å (5 O), Zn at 2.11 Å (5 O)", "Bader_charge_e": -1.31, "electron's_potential_energy_over_the_mean_at_O_eV": 0.45}}, "search": "11 relaxations at neighbouring places, 16 NEBs and 19 saddles, after pooling with another search in this cell", "hops": [{"hop": "the vacancy moves", "saddles_on_the_way": 2, "film's_change": {"furthest_move": "O by 2.21 Å", "move_over_0.5_Å": "6 O, 6 Zn and 2 Ga", "bonds_broken": "1 Ga–O and 12 Zn–O", "bonds_made": "1 Ga–O and 9 Zn–O"}, "saddle": {"its_unstable_mode_moves_most": "O", "moving_O's_metals": "Zn at 1.89 Å (4 O), Zn at 1.91 Å (4 O), Zn at 2.27 Å (4 O)", "atoms_within_3.5_Å_of_the_moving_O_xyz": "O 0.00 0.00 0.00; Zn -1.25 -1.41 -0.11; Zn 0.73 0.57 1.67; Zn 0.75 2.00 -0.77; Zn -1.81 1.48 -1.42; O 1.89 1.99 0.72; Zn 2.53 -1.36 -0.18; O -0.19 1.68 -2.41; O -2.48 -0.83 1.65; Zn -2.28 1.27 1.69; O -0.81 0.71 2.96; O -2.17 2.49 0.16; O -2.08 -1.82 -1.86; O -0.53 -3.32 0.21; O 2.22 -2.04 1.63; O 2.77 -0.65 -2.01"}, "end": {"metals_about_the_emptied_site": "Zn4"}, "end_over_the_start_eV": {"r²SCAN": 0.27, "HSE06": 0.2, "DD-PBE0": 0.16, "HISS": 0.01, "HSE06, relaxed": 0.2}, "barrier_eV": {"r²SCAN": 0.79, "HSE06": 0.78, "DD-PBE0": 0.77, "HISS": 0.69, "HSE06, relaxed": 0.78}, "barrier's_range_across_methods": {"eV": 0.1, "percent_of_their_mean": 13}, "repeats": [{"method": "Exact exchange with RPA correlation in our DFT code, on r²SCAN's orbitals, with a screening cutoff of 200 eV and at the same k-point and structures. The program warns of so coarse a mesh, but in one InGaZnO₄ cell a 2×2×2 one moved a level and two barriers by under 0.01 eV (about 1% of a barrier).", "barrier_eV": 0.95}], "notes": ["It has no rates, as the start or the saddle has another imaginary mode, or the saddle none."]}, {"hop": "the vacancy moves", "saddles_on_the_way": 2, "at_the_highest": "a rearrangement on the way", "film's_change": {"furthest_move": "O by 1.88 Å", "move_over_0.5_Å": "8 O, 3 Ga and 5 Zn", "bonds_broken": "3 Ga–O and 6 Zn–O", "bonds_made": "2 Ga–O and 4 Zn–O"}, "saddle": {"its_unstable_mode_moves_most": "O", "moving_O's_metals": "Zn at 1.86 Å (4 O), Zn at 1.89 Å (4 O), Zn at 1.95 Å (4 O)", "atoms_within_3.5_Å_of_the_moving_O_xyz": "O 0.00 0.00 0.00; Zn -1.43 1.16 -0.26; Zn 0.42 -1.60 0.91; Zn 1.73 0.07 -0.90; O 2.17 -1.70 -0.13; O -0.33 2.77 -0.60; O 0.74 0.77 -2.66; Zn -1.22 1.01 2.59; O -0.17 -3.15 -0.29; O -1.95 -0.83 2.35; Ga 0.81 2.96 0.95; Ga -0.87 -2.52 -1.81; O -2.46 0.90 -1.90; O 0.91 -1.55 2.73; O 0.30 2.18 2.53; O -2.70 1.49 1.37; Zn -1.10 0.25 -3.26", "imaginary_wavenumber_cm⁻¹": 95}, "end": {"metals_about_the_emptied_site": "GaZn2"}, "end_over_the_start_eV": {"r²SCAN": -0.11, "HSE06": -0.23, "DD-PBE0": -0.25, "HISS": -0.31, "HSE06, relaxed": -0.23}, "barrier_eV": {"r²SCAN": 0.94, "HSE06": 0.95, "DD-PBE0": 0.96, "HISS": 0.96, "HSE06, relaxed": 0.95}, "barrier's_range_across_methods": {"eV": 0.03, "percent_of_their_mean": 3}, "zero-point_change_eV": 0.0, "rates": {"100 °C": {"prefactor_THz": 9.3, "log10_of_the_rate_per_second": {"r²SCAN": 0.3, "HSE06": 0.2, "DD-PBE0": 0.0, "HISS": 0.0, "HSE06, relaxed": 0.2}, "range_in_decades": 0.4}, "250 °C": {"prefactor_THz": 10.0, "log10_of_the_rate_per_second": {"r²SCAN": 4.0, "HSE06": 3.9, "DD-PBE0": 3.8, "HISS": 3.7, "HSE06, relaxed": 3.9}, "range_in_decades": 0.3}, "400 °C": {"prefactor_THz": 10.0, "log10_of_the_rate_per_second": {"r²SCAN": 6.0, "HSE06": 5.9, "DD-PBE0": 5.8, "HISS": 5.8, "HSE06, relaxed": 5.9}, "range_in_decades": 0.2}}}, {"hop": "the vacancy moves", "saddles_on_the_way": 2, "at_the_highest": "a rearrangement on the way", "film's_change": {"furthest_move": "O by 2.22 Å", "move_over_0.5_Å": "4 O, 3 Ga and 2 Zn", "bonds_broken": "2 Ga–O and 8 Zn–O", "bonds_made": "1 Ga–O and 5 Zn–O"}, "saddle": {"its_unstable_mode_moves_most": "O", "moving_O's_metals": "Ga at 1.84 Å (4 O), Zn at 1.95 Å (4 O), Zn at 1.97 Å (4 O)", "atoms_within_3.5_Å_of_the_moving_O_xyz": "O 0.00 0.00 0.00; Ga 0.88 0.62 1.50; Zn 0.72 0.40 -1.77; Zn -1.62 -1.11 0.11; Zn 1.49 -2.08 -0.59; O 0.17 2.33 1.31; O 0.64 -1.52 -2.28; Zn -1.37 2.48 0.06; O -0.62 -2.77 0.03; O 0.28 -0.18 3.02; O -2.43 -1.02 -1.60; O 2.09 1.85 -1.36; O 2.66 0.75 1.51; O -2.79 -0.75 1.80; O 3.21 -1.18 -0.68", "imaginary_wavenumber_cm⁻¹": 98}, "end": {"metals_about_the_emptied_site": "GaZn3"}, "end_over_the_start_eV": {"r²SCAN": 0.49, "HSE06": 0.38, "DD-PBE0": 0.3, "HISS": 0.14, "HSE06, relaxed": 0.37}, "barrier_eV": {"r²SCAN": 0.98, "HSE06": 0.92, "DD-PBE0": 0.87, "HISS": 0.77, "HSE06, relaxed": 0.92}, "barrier's_range_across_methods": {"eV": 0.21, "percent_of_their_mean": 24}, "zero-point_change_eV": 0.06, "other_saddles_that_slow_it": [{"over_r²SCAN's_highest_eV": {"r²SCAN": -0.08, "HSE06": -0.1, "DD-PBE0": -0.11, "HISS": -0.12}, "imaginary_wavenumber_cm⁻¹": 158, "zero-point_change_eV": 0.06, "prefactor_THz": {"100 °C": 3.9, "250 °C": 5.9, "400 °C": 7.1}}], "rates": {"100 °C": {"prefactor_THz": 4.8, "log10_of_the_rate_per_second": {"r²SCAN": -0.6, "HSE06": 0.3, "DD-PBE0": 0.9, "HISS": 2.3, "HSE06, relaxed": 0.2}, "range_in_decades": 2.9}, "250 °C": {"prefactor_THz": 7.1, "log10_of_the_rate_per_second": {"r²SCAN": 3.4, "HSE06": 4.0, "DD-PBE0": 4.4, "HISS": 5.4, "HSE06, relaxed": 3.9}, "range_in_decades": 2.1}, "400 °C": {"prefactor_THz": 8.5, "log10_of_the_rate_per_second": {"r²SCAN": 5.5, "HSE06": 6.0, "DD-PBE0": 6.3, "HISS": 7.1, "HSE06, relaxed": 6.0}, "range_in_decades": 1.6}}, "notes": ["Its rates count the other saddle given too, while the barrier and the prefactor beside them are those of r²SCAN's highest alone. A height over it is from single points at both saddles, as the search left them, with spin tested only at a narrow gap. Relaxed HSE06 takes HSE06's."]}, {"hop": "the vacancy moves", "saddles_on_the_way": 1, "film's_change": {"furthest_move": "O by 1.56 Å", "move_over_0.5_Å": "7 O, 3 Zn and 1 Ga", "bonds_broken": "1 Ga–O and 5 Zn–O", "bonds_made": "2 Ga–O and 6 Zn–O"}, "saddle": {"its_unstable_mode_moves_most": "O", "moving_O's_metals": "Ga at 1.82 Å (4 O), Zn at 1.96 Å (4 O)", "atoms_within_3.5_Å_of_the_moving_O_xyz": "O 0.00 0.00 0.00; Ga 0.46 0.40 -1.72; Zn -0.36 0.84 1.73; Zn 2.32 -1.06 -0.10; Zn -2.57 -0.33 -0.12; O -1.85 -1.55 -1.44; O 2.14 -0.33 -2.05; Zn 1.30 2.69 -0.02; Ga -0.27 -2.78 -1.12; O 1.11 2.13 -1.89; O -0.36 -0.75 2.97; O 1.08 2.10 1.99; O 1.43 -2.75 -0.42; O -0.38 0.09 -3.31; Zn -1.32 -2.32 2.02", "imaginary_wavenumber_cm⁻¹": 134}, "end": {"metals_about_the_emptied_site": "Zn4"}, "end_over_the_start_eV": {"r²SCAN": 0.95, "HSE06": 0.99, "DD-PBE0": 1.01, "HISS": 1.16, "HSE06, relaxed": 0.99}, "barrier_eV": {"r²SCAN": 1.36, "HSE06": 1.4, "DD-PBE0": 1.41, "HISS": 1.5, "HSE06, relaxed": 1.4}, "barrier's_range_across_methods": {"eV": 0.14, "percent_of_their_mean": 10}, "zero-point_change_eV": -0.02, "rates": {"100 °C": {"prefactor_THz": 10.0, "log10_of_the_rate_per_second": {"r²SCAN": -5.4, "HSE06": -5.9, "DD-PBE0": -6.1, "HISS": -7.3, "HSE06, relaxed": -5.9}, "range_in_decades": 1.9}, "250 °C": {"prefactor_THz": 9.8, "log10_of_the_rate_per_second": {"r²SCAN": -0.1, "HSE06": -0.5, "DD-PBE0": -0.6, "HISS": -1.5, "HSE06, relaxed": -0.5}, "range_in_decades": 1.4}, "400 °C": {"prefactor_THz": 9.7, "log10_of_the_rate_per_second": {"r²SCAN": 2.8, "HSE06": 2.5, "DD-PBE0": 2.4, "HISS": 1.7, "HSE06, relaxed": 2.5}, "range_in_decades": 1.1}}}]}, {"charge": "0", "start": {"vacant_O_site_in_the_perfect_film": {"its_metals_(and_how_many_O_each_has)": "Ga at 1.82 Å (4 O), Zn at 1.99 Å (4 O), Zn at 2.08 Å (5 O), Zn at 2.11 Å (5 O)", "Bader_charge_e": -1.31, "electron's_potential_energy_over_the_mean_at_O_eV": 0.45}, "trapped_electrons": {"of_the_highest_filled_level": "Ga with 3 O has 21% (and gains 0.80 e), Zn with 3 O has 14% (and gains 0.32 e)", "closest_of_those_metals": "Ga–Zn at 2.55 Å, against 3.36 in the perfect film"}}, "search": "12 relaxations at neighbouring places, 15 NEBs and 17 saddles", "ionising": "It can give electrons to the conduction band. In r²SCAN the lowest such way found has its top 0.76 eV over the start. That is only an upper bound, and has no rate, since the band lies well over its true edge at this k-point. That way is lower than any hop that was found at this charge, so in r²SCAN it would probably ionise first.", "hops": [{"hop": "the vacancy moves", "saddles_on_the_way": 1, "at_the_highest": "a rearrangement on the way", "film's_change": {"furthest_move": "O by 2.14 Å", "move_over_0.5_Å": "2 O, 1 Ga and 1 Zn", "bonds_broken": "3 Zn–O", "bonds_made": "4 Zn–O"}, "saddle": {"its_unstable_mode_moves_most": "O", "moving_O's_metals": "Ga at 1.83 Å (3 O), Zn at 1.97 Å (4 O), Zn at 2.05 Å (4 O)", "atoms_within_3.5_Å_of_the_moving_O_xyz": "O 0.00 0.00 0.00; Ga -1.74 0.29 0.47; Zn 1.16 0.81 -1.38; Zn -0.21 -1.63 -1.23; O 1.44 -1.04 -2.02; O -1.93 2.19 0.30; Zn 0.96 2.34 1.51; O -0.28 1.97 -2.33; O -2.00 0.18 2.33; Zn -1.79 0.62 -2.75; O -1.45 -1.34 -2.85", "imaginary_wavenumber_cm⁻¹": 71}, "end": {"trapped_electrons": {"of_the_highest_filled_level": "Zn with 3 O has 19% (and gains 0.53 e), Ga with 3 O has 16% (and gains 0.66 e)", "closest_of_those_metals": "Zn–Ga at 2.41 Å, against 3.28 in the perfect film"}, "metals_about_the_emptied_site": "GaZn2"}, "end_over_the_start_eV": {"r²SCAN": -0.45, "HSE06": -0.41, "DD-PBE0": -0.43, "HISS": -0.46, "HSE06, relaxed": -0.41}, "barrier_eV": {"r²SCAN": 0.96, "HSE06": 1.0, "DD-PBE0": 1.01, "HISS": 1.05}, "barrier's_range_across_methods": {"eV": 0.09, "percent_of_their_mean": 9}, "repeats": [{"method": "Exact exchange with RPA correlation in our DFT code, on r²SCAN's orbitals, with a screening cutoff of 200 eV and at the same k-point and structures. The program warns of so coarse a mesh, but in one InGaZnO₄ cell a 2×2×2 one moved a level and two barriers by under 0.01 eV (about 1% of a barrier).", "barrier_eV": 1.04}], "zero-point_change_eV": -0.02, "rates": {"100 °C": {"prefactor_THz": 150.0, "log10_of_the_rate_per_second": {"r²SCAN": 1.3, "HSE06": 0.7, "DD-PBE0": 0.6, "HISS": 0.1}, "range_in_decades": 1.2}, "250 °C": {"prefactor_THz": 160.0, "log10_of_the_rate_per_second": {"r²SCAN": 5.0, "HSE06": 4.6, "DD-PBE0": 4.5, "HISS": 4.1}, "range_in_decades": 0.9}, "400 °C": {"prefactor_THz": 160.0, "log10_of_the_rate_per_second": {"r²SCAN": 7.1, "HSE06": 6.7, "DD-PBE0": 6.7, "HISS": 6.4}, "range_in_decades": 0.7}}, "notes": ["At the saddle, a run in relaxed HSE06 failed."]}]}], "note_on_the_runs": "A run of rough relaxations has up to four, with the time of all and the steps of the longest.", "run_times": ["rough r²SCAN relaxations of a search, in our DFT code, 6 runs (155 atoms): 388 to 817 s each on 4 vCPUs (AMD EPYC, Intel Xeon).", "rough r²SCAN bands, with their saddles and descents, in our DFT code, 31 runs (155 atoms): 148 to 4,728 s each on 4 vCPUs (AMD EPYC, Intel Xeon).", "a rough r²SCAN saddle and its descents, in our DFT code, 2 runs (155 atoms): 520 to 551 s each on 4 vCPUs (AMD EPYC).", "r²SCAN saddle search and single point, in our DFT code, 6 runs (155 atoms): 181 to 286 s each on 8 vCPUs (AMD EPYC, AMD EPYC 9755, Intel Xeon).", "single points in HSE06, DD-PBE0, HISS, with the search for lower states, in our DFT code, 10 runs (155 atoms): 35 to 99 s each on one H100.", "HSE06 saddle search and single point, in our DFT code, 4 runs (155 atoms): 24 to 27 s each on one H100.", "r²SCAN relaxation and single point, in our DFT code, 5 runs (155 atoms): 154 to 190 s each on 8 vCPUs (AMD EPYC, AMD EPYC 9755).", "HSE06 relaxation and single point, in our DFT code, 5 runs (155 atoms): 19 to 40 s each on one H100.", "the whole cell's rough r²SCAN force constants, by finite differences, in our DFT code, 8 runs (155 atoms): 136 to 209 s each on one H100.", "single point with r²SCAN, then the RPA, in our DFT code, 4 runs (155 atoms): 76 to 84 s each on one H100.", "single points in r²SCAN, HSE06, DD-PBE0, HISS, with the search for lower states, in our DFT code, 2 runs (155 atoms): 36 to 37 s each on one H100."]}